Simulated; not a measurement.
{"series": "Core-level shifts of Pt in β-Si₃N₄", "what_changes": "its site, its partner and the charge", "about": "These values are gathered from the members' own records, and the series may have further members that aren't given here. A pair of members is compared in the methods that have both. The methods disagree on it if two put it in opposite orders, each by more than any stated margin, and it's otherwise too close to tell if one is within that margin. Signs are counted likewise. A percentage is null where the mean size is within the margin. Agreement between methods doesn't show that they're right.", "quantities": [{"quantity": "its Pt 4f shift, against the line of Pt_Si(0) in the same crystal, in eV", "methods_and_checks": ["Each is a ΔSCF shift in VASP, with a whole core hole, on r²SCAN's structure in a cell of 168 sites, and is positive for a higher binding energy. A small v is a vacancy. This method missed its lab check: r²SCAN's shifts of hosts' atoms were a mean 56% off those measured for the same bonds at surfaces, at interfaces and in films, mostly too large at charged defects and too small at neutral ones, and its shifts of guests were 89% off. That of Si–H in silicon had the wrong sign, and no metal's line was checked."], "members": [{"member": "Pt_Si(-2)", "note": "The Pt has 4 N at 1.92 to 2.34 Å and 1 Si at 2.42 Å. In the search for starts, another spin was too close to this closed shell to tell which is lower. With the hole in the reference the lowest empty level lies only 0.17 eV in PBEsol above the highest filled one, at this k-point. So some charge may have fallen towards that hole, or another final state may lie close by, and this shift is less sure.", "r²SCAN": -3.09, "HSE06": -3.4, "PBEsol": -2.86}, {"member": "Pt_i(-2)", "note": "The Pt has 5 Si at 2.47 to 3.10 Å and 9 N at 2.65 to 2.97 Å. A list of an atom's neighbours stops at twelve or fourteen, and may skip mere contacts, so more atoms can lie within its range of lengths. With the hole in the reference the lowest empty level lies only 0.17 eV in PBEsol above the highest filled one, at this k-point. So some charge may have fallen towards that hole, or another final state may lie close by, and this shift is less sure.", "r²SCAN": -5.16, "HSE06": -5.81, "PBEsol": -4.75}, {"member": "Pt_i(0)", "note": "The Pt has 9 N at 2.37 to 2.92 Å and 5 Si at 2.67 to 3.06 Å. A list of an atom's neighbours stops at twelve or fourteen, and may skip mere contacts, so more atoms can lie within its range of lengths. With the hole in the reference the lowest empty level lies only 0.17 eV in PBEsol above the highest filled one, at this k-point. So some charge may have fallen towards that hole, or another final state may lie close by, and this shift is less sure.", "r²SCAN": -4.33, "HSE06": -4.9, "PBEsol": -3.83}], "agreement": {"margin": 0.1, "all methods": {"on_each_member's_sign": {"agree": 3, "disagree": 0}, "on_each_pair's_order": {"agree": 3, "disagree": 0}}, "HSE06 against r²SCAN": {"on_each_member's_sign": {"agree": 3, "disagree": 0}, "on_each_pair's_order": {"agree": 3, "disagree": 0}, "mean_difference": -0.51, "mean_absolute_difference_as_percent_of_the_mean_size": 12.2, "mean_absolute_difference_in_changes_between_members_as_percent_of_their_mean_size": 16.4}, "PBEsol against r²SCAN": {"on_each_member's_sign": {"agree": 3, "disagree": 0}, "on_each_pair's_order": {"agree": 3, "disagree": 0}, "mean_difference": 0.38, "mean_absolute_difference_as_percent_of_the_mean_size": 9.1, "mean_absolute_difference_in_changes_between_members_as_percent_of_their_mean_size": 13.0}}}]}